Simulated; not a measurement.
{"reaction": "Co(Me-amd)2 + SiH2Cl2 → Co(Me-amd)Cl + SiH2ClN(C(CH3)(NCH3))(CH3)", "what": "Exchange of ligands in the gas: Me-amd on Co changes places with Cl on the Si of SiH2Cl2.", "abbreviations": {"Me-amd": "N,N'-dimethylacetamidinate, C4H9N2"}, "about": "One reaction of two uncharged molecules in the gas. The first is a precursor for atomic layer or chemical vapour deposition, a fragment of one or the product of its earlier exchanges, and the other a co-reactant, etchant, by-product or radical that it may meet. Such reactions run where doses overlap, and are only analogues of those on a surface. The reaction was listed by rule, so the same pair may react faster in another way, and its molecules may never have been made. Each is taken as a monomer, though some, such as BH3 and many of Al's, dimerise. Formulas show which atoms are joined, and no multiple bonds.", "method": {"program": "PySCF 2.15.1, in Gaussian basis sets with density fitting. Elements beyond Kr have scalar-relativistic core potentials, and lighter ones no relativity.", "search": "The learned potential OrbMol-v2 searched each molecule's shapes, conformers and spins. It sought the path from random guesses with the bonds half made, and by drawing the free molecules together, and followed each saddle down on both sides. Isomers of one complex are taken to interconvert freely.", "structures": "The lowest few forms of each molecule and the lowest path's saddles were relaxed in ωB97X-D3(BJ), in def2-TZVP with def2-SVP on C and H. So were that path's intermediates, and the reactants' complex and the deepest one where the potential binds them by over 34 kJ/mol, in one whole spin. That functional also gave the harmonic vibrations (by finite differences), the dipoles, the Mayer bond orders and the Hirshfeld charges, whose free atoms are spherical, spin-restricted Hartree–Fock ones.", "energies": "Single points on those structures in def2-TZVPD, with no counterpoise correction. ωB97M-V is the main method, and each molecule has the spin that is lowest in it. Open shells are unrestricted, and so is a singlet saddle, pair's complex or molecule with a partly filled d shell, where ωB97X-D3(BJ) finds that lower. Those states were tested for stability only in that functional, from which the others start. The d⁰ molecules of Cr, Ru and Os were tested too, unless a doubt says otherwise, but are taken as open shells only where all four functionals prefer that by 8 kJ/mol or more, since exact exchange favours it. Other singlet molecules are restricted and untested. r²SCAN has no exact exchange, and usually puts barriers too low. Spin–orbit coupling is left out, but for the levels of free O, OH and halogen atoms, which are from separate first-order PBE0 runs in our DFT code.", "thermal_terms": "Ideal gases at 1 bar, of rigid rotors with unscaled harmonic vibrations, each in one conformer. The entropy of modes under about 100 cm⁻¹ is damped by Grimme's formula. All the methods share these terms."}, "known_errors": ["Against measurements on small molecules, ωB97M-V missed three of our five marks. Its reaction enthalpies are off by 7 kJ/mol on average (8%) in 27 cases with no transition metal, which passed, and by 20 (24%) in 14 with one, which missed. Its 16 rates of abstraction are off threefold on average, which passed. Its 12 other rates are off twentyfold, and their changes between like cases by 106%, which missed. The worst are its only two of transition metals: Ti(NMe2)4 with NH3 is ten million times too slow, for no known reason, and Fe(CO)4 with H2, which changes spin, 20,000 times too fast. Its 20 activation energies are off by 7 kJ/mol (42%), which missed. In that order CCSD(T), which lacks that Ti case, is off by 6%, 16%, elevenfold, eightfold and 21%. Four more cases have no calculated rate. Nearly all the rates are of silanes and germanes, and none is of Mo, W, Ru, Rh or Ir, nor of an exchange between centres, a silylation, an addition to an oxo or a transfer of O.", "In 47 random cases with a rate, most of them small, a separate search from other random starts gave one over ten times higher in 1 (2%), by 300,000 times, and over ten times lower in 2.", "DFT refines only the potential's lowest saddle for a stage, unless that fails. "], "molecules": {"Co(Me-amd)2": {"spin": "quartet", "other_spins_over_it_kJ_mol": {"doublet": {"ωB97M-V": 30.2, "PW6B95-D3(BJ)": 22.3, "PBE0-D3(BJ)": 30.6, "r²SCAN-D4": 2.8}}, "reacting_bonds": ["Co–N 2.03 Å, order 0.54; summed over that group's 2 donor atoms, 1.08"], "charges_e": ["Co +0.37"], "dipole_D": 0.03, "symmetry_number": 4}, "SiH2Cl2": {"spin": "singlet", "reacting_bonds": ["Si–Cl 2.04 Å, order 1.18"], "charges_e": ["Si +0.35"], "dipole_D": 1.23, "symmetry_number": 2}, "Co(Me-amd)Cl": {"spin": "quartet", "reacting_bonds": ["Co–Cl 2.15 Å, order 1.01"], "charges_e": ["Co +0.39"], "dipole_D": 6.4, "symmetry_number": 2}, "SiH2ClN(C(CH3)(NCH3))(CH3)": {"spin": "singlet", "reacting_bonds": ["Si–N 1.79 Å, order 0.88; summed over that group's 2 donor atoms, 1.37"], "charges_e": ["Si +0.33"], "dipole_D": 6.37, "symmetry_number": 1}}, "reaction_enthalpy_at_298_K_kJ_mol": {"ωB97M-V": -23.5, "PW6B95-D3(BJ)": -27.6, "PBE0-D3(BJ)": -27.1, "r²SCAN-D4": -22.3, "range": "5.3 kJ/mol, 21% of their mean size", "signs": "agree"}, "of_which_zero_point_kJ_mol": 4.0, "reaction_entropy_at_298_K_J_mol_K": 18.7, "ωB97M-V_reaction_free_energy_at_1_bar_kJ_mol": {"100 °C": -30.3, "200 °C": -32.0, "300 °C": -33.7, "400 °C": -35.3}, "paths": [{"whole_spin": "quartet", "tries": 208, "path": "The lowest found, which DFT didn't confirm whole, so it has no rate. A lower one may exist.", "stages": [{"no_saddle_in_DFT": "The potential has one between the reactants' complex and an intermediate with both the old and the new bonds. DFT converged no saddle from it.", "electronic_energy_of_the_potentials_saddle_over_the_free_reactants_kJ_mol": {"ωB97M-V": -28.3, "PW6B95-D3(BJ)": -29.6, "PBE0-D3(BJ)": -27.1, "r²SCAN-D4": -22.5, "range": "7.1 kJ/mol, 26% of their mean size", "signs": "agree"}}, {"saddle_between": "an intermediate with both the old and the new bonds and the products' complex, by descents on the potential, whose saddle is like this one", "imaginary_mode_cm-1": "93i", "enthalpy_over_the_free_reactants_at_298_K_kJ_mol": {"ωB97M-V": -29.1, "PW6B95-D3(BJ)": -33.1, "PBE0-D3(BJ)": -36.1, "r²SCAN-D4": -34.5, "range": "7.0 kJ/mol, 21% of their mean size", "signs": "agree"}, "of_which_zero_point_kJ_mol": 11.0, "entropy_at_298_K_J_mol_K": -201.6, "parting": ["Co–N 2.00 Å, order 0.53", "Si–Cl 2.33 Å, order 0.66"], "forming": ["Co–Cl 2.36 Å, order 0.50", "Si–N 1.84 Å, order 0.84"], "other_bonds_between_the_two": ["Co–Si 2.81 Å, order 0.14", "Co–H 2.04 Å, order 0.15"], "charge_on_the_first_reactants_atoms_e": 0.21, "spin_on_them": 2.89, "structure_Å": "Co 0.00 0.00 0.00; C 0.79 -2.76 -1.77; H 1.09 -3.29 -0.85; H -0.10 -3.30 -2.17; H 1.61 -2.88 -2.50; N 0.52 -1.38 -1.45; C 0.14 -0.51 -2.38; C 0.03 -0.86 -3.84; H 0.94 -1.38 -4.18; H -0.13 0.03 -4.47; H -0.81 -1.55 -3.99; N -0.15 0.69 -1.87; C -0.67 1.79 -2.64; H -0.93 2.61 -1.95; H 0.06 2.18 -3.37; H -1.60 1.53 -3.19; C 2.37 -1.03 1.40; H 3.29 -0.50 1.72; H 2.32 -1.99 1.93; H 2.45 -1.24 0.33; N 1.17 -0.21 1.61; C 0.82 0.13 2.82; C 1.59 -0.36 4.03; H 1.20 -1.35 4.34; H 1.51 0.32 4.88; H 2.65 -0.49 3.79; N -0.25 0.93 3.03; C -0.76 1.13 4.39; H -0.11 1.78 4.99; H -0.91 0.18 4.91; H -1.74 1.62 4.33; Cl -2.06 -0.19 1.15; Si -1.14 1.88 1.74; H -0.14 1.93 0.64; H -1.01 3.10 2.59; Cl -2.89 2.71 0.85"}], "lowest_complexes_found": [{"what": "the products' complex", "enthalpy_over_the_free_reactants_at_298_K_kJ_mol": {"ωB97M-V": -103.7, "PW6B95-D3(BJ)": -102.9, "PBE0-D3(BJ)": -105.2, "r²SCAN-D4": -102.6, "range": "2.6 kJ/mol, 3% of their mean size", "signs": "agree"}, "entropy_at_298_K_J_mol_K": -176.8, "parting": ["Co–N 2.04 Å, order 0.46", "Si–Cl 2.82 Å, order 0.27"], "forming": ["Co–Cl 2.27 Å, order 0.69", "Si–N 1.75 Å, order 0.97"], "charge_on_the_first_reactants_atoms_e": 0.25, "spin_on_them": 2.89}, {"what": "an intermediate with both the old and the new bonds", "enthalpy_over_the_free_reactants_at_298_K_kJ_mol": {"ωB97M-V": -43.5, "PW6B95-D3(BJ)": -49.2, "PBE0-D3(BJ)": -50.8, "r²SCAN-D4": -58.3, "range": "14.8 kJ/mol, 29% of their mean size", "signs": "agree"}, "entropy_at_298_K_J_mol_K": -199.0, "parting": ["Co–N 1.98 Å, order 0.59", "Si–Cl 2.12 Å, order 0.95"], "forming": ["Co–Cl 2.62 Å, order 0.27", "Si–N 1.89 Å, order 0.83"], "other_bonds_between_the_two": ["Co–Si 2.62 Å, order 0.21", "Co–H 1.87 Å, order 0.24"], "charge_on_the_first_reactants_atoms_e": 0.2, "spin_on_them": 2.9}]}], "run_times": ["search over shapes, conformers and spins, with the learned potential OrbMol-v2 (31 atoms): 229 s on 16 vCPUs (AMD EPYC).", "ωB97X-D3(BJ) relaxations and vibrations, and single points in four functionals, in PySCF (31 atoms): 16,410 s on 16 vCPUs (AMD EPYC).", "search over shapes, conformers and spins, with the learned potential OrbMol-v2, 3 runs (5 to 19 atoms): 13 to 107 s each on 4 vCPUs (AMD EPYC, Intel Xeon).", "ωB97X-D3(BJ) relaxations and vibrations, and single points in four functionals, in PySCF (5 atoms): 66 s on 4 vCPUs (AMD EPYC).", "ωB97X-D3(BJ) relaxations and vibrations, and single points in four functionals, in PySCF, 2 runs (17 to 19 atoms): 1,093 to 3,818 s each on 8 vCPUs (AMD EPYC, Intel Xeon).", "search for a reaction's path, with the learned potential OrbMol-v2, 2 runs (36 atoms): 3,904 to 4,253 s each on 16 vCPUs (AMD EPYC).", "ωB97X-D3(BJ) saddle search and vibrations, and single points in four functionals, in PySCF, 2 runs (36 atoms): 20,949 to 39,501 s each on 32 vCPUs (AMD EPYC).", "ωB97X-D3(BJ) relaxation of a complex, its vibrations, and single points in four functionals, in PySCF, 3 runs (36 atoms): 18,135 to 34,235 s each on 32 vCPUs (AMD EPYC, Intel Xeon)."]}